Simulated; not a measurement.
{"subject": "The ideal tensile strength of the Σ5 (210)[001] symmetric tilt boundary of Cu (fcc), with Co in place of Cu", "series": ["Tensile strength of the Σ5 (210)[001] symmetric tilt boundary of Cu (fcc) with guests, at 7.0 atoms per nm²", "Tensile strength of grain boundaries of Cu (fcc) with Co"], "method": "Plane-wave PAW DFT in VASP 6.6.1 (our patched build, which its runs name), at 0 K, without vibrations or spin–orbit coupling. A periodic bicrystal is stretched along its boundaries' normal, with its width held at the bulk's and no shear strain, and its atoms are relaxed at each step. The strength is the highest normal stress on that path. r²SCAN, PBEsol and RPBE each have a path of their own, on their own lattice and with their own random shaking. The cell is too small for a crack or a dislocation to start locally, so this is an ideal strength, far above a real one. The cell has 30 sites, is 3.6 Å across at its narrowest, and has two equivalent boundaries about 12 Å apart. Their starting form was proposed by a search on potentials, relaxed by DFT in our DFT code, and scaled to VASP's lattice. Strains count from that clean cell's height. Each boundary has one Co atom for every 0.14 nm², started at the site that was lowest for it in a wider cell, though another may be lower at this coverage. Whether so much would gather there isn't tested. A large guest's path starts compressed, and that of a small one on a site may start stretched. The clean boundary is pulled in the same cell, which may be wider than its smallest repeat, and so weaker. The steps are of 3% strain, until the stress has fallen by a fifth, or for three steps after its highest. A bicrystal goes on past such a fall while it has slid more than it has opened, and for up to six steps after its highest while its stress is rising again. Two more, of 1.5% and 0.75%, then start from the highest point so far, and from any earlier peak that it fell a fifth from. Each step's start is shaken by 0.02 Å, and relaxed without symmetry, by an optimiser of ours, to 0.008 eV/Å, or until its stress is 30% under the highest. So a stress that is marked as not fully relaxed shows only where we stopped, and might have fallen to nothing. No test for saddles follows, and the highest point usually lies slightly past an instability. The datasets are Co and Cu, the cutoff is 450 eV, and the Gaussian smearing is 0.15 eV. The bicrystal's mesh is 9×7×1. Stresses are corrected for the basis's own (Pulay) stress, which was found from the bulk's energies, and is +0.9 GPa in r²SCAN. The k-points that are listed for the lattice's runs are counted before the crystal's symmetry reduced them. At each step the guests start with large parallel moments, from a rough run with a Hubbard U, which the path itself doesn't have.", "known_errors": "In our tests, other shaking and a finer k-mesh changed 15 strengths of six boundaries by a median 2%, but one by over 10% (Cu with Bi), and moved Cu's stresses before the peak by up to 9% of its strength, and Al's by about 5%. Merely rerunning an Ir boundary that rearranges changed its strength by up to 12%. Doubling the cell's narrow side lowered the strength of Mo's Σ5 (310) by 11%, and made the Σ3 (111) of Mo and W give way sooner too, but didn't change that of NiAl's Σ5 (310). A second code, our DFT code, with the unstretched cell's height and shear relaxed, gave seven r²SCAN strengths from 5% lower to 0.5% higher. ", "lab_check": "This sort passed its lab check, of the sign of a guest's effect in metals, but with no margin. By the median of two or three boundaries, r²SCAN had the right sign for 36 of 37 pairs of guest and metal that mechanical tests find embrittled, and for 4 of 6 that they find strengthened. Three of those six changes are within 2% of zero, and it wrongly has Th weaken Ir by about 30%. Two more pairs had too few values. Most of the measurements are loose, and the strengths' sizes are unchecked.", "doubts": ["Some of these results are doubtful; see the notes after them."], "the_clean_boundary": {"strain_percent_and_stress_GPa": {"r²SCAN": [[0.0, 0.1], [3.0, 5.1], [6.0, 9.4], [9.0, 12.8], [12.0, 15.6], [15.0, 17.8], [16.5, 18.8], [17.25, 19.2], [18.0, 10.7, "not fully relaxed"]], "PBEsol": [[0.0, 0.2], [3.0, 5.4], [6.0, 9.8], [9.0, 13.3], [12.0, 16.2], [15.0, 18.5], [18.0, 20.2], [21.0, 21.4], [21.75, 14.6, "not fully relaxed"], [22.5, 15.1, "not fully relaxed"], [24.0, 14.5, "not fully relaxed"]], "RPBE": [[0.0, -0.2], [3.0, 3.8], [6.0, 7.1], [9.0, 9.7], [12.0, 11.7], [15.0, 13.4], [18.0, 14.8], [18.75, 9.6, "not fully relaxed"], [19.5, 9.9, "not fully relaxed"], [21.0, 9.8, "not fully relaxed"]]}, "strength_GPa": {"r²SCAN": 19.2, "PBEsol": 21.4, "RPBE": 14.8}, "r²SCAN_at_the_highest_stress": {"mean_sideways_stress_GPa": 13.2, "shear_stress_on_the_plane_GPa": 0.0}, "r²SCAN_structures": {"most_stretched_bond": {"atoms": "Cu–Cu", "length_A": {"at_0_percent": 2.66, "at_the_highest_stress": 3.28}, "its_nearer_atom_from_a_boundary_A": 0.0}, "roomiest_hole": {"at_0_percent": {"radius_to_the_nearest_nucleus_A": 2.0, "that_atom's_first_distance_from_a_boundary_A": 2}, "at_the_highest_stress": {"radius_to_the_nearest_nucleus_A": 2.3, "that_atom's_first_distance_from_a_boundary_A": 0}, "at_18_percent_not_fully_relaxed": {"radius_to_the_nearest_nucleus_A": 2.9, "that_atom's_first_distance_from_a_boundary_A": 2}}, "largest_sideways_slip_between_neighbours_A": {"at_the_highest_stress": 0.1, "at_18_percent_not_fully_relaxed": 0.7}}}, "the_boundary_with_Co": {"strain_percent_and_stress_GPa": {"r²SCAN": [[0.0, 0.0], [3.0, 5.2], [6.0, 9.5], [9.0, 12.9], [12.0, 15.7], [15.0, 17.8], [15.75, 18.2], [16.5, 15.1, "not fully relaxed"], [18.0, 11.6, "not fully relaxed"]], "PBEsol": [[0.0, 1.1], [3.0, 6.4], [6.0, 10.8], [9.0, 14.3], [12.0, 16.9], [15.0, 18.8], [16.5, 19.2], [17.25, 13.3, "not fully relaxed"], [18.0, 11.5, "not fully relaxed"], [21.0, 10.8, "not fully relaxed"]], "RPBE": [[0.0, 0.4], [3.0, 4.4], [6.0, 7.7], [9.0, 10.3], [12.0, 12.1], [13.5, 12.9], [14.25, 13.2], [15.0, 7.5, "not fully relaxed"]]}, "strength_GPa": {"r²SCAN": 18.2, "PBEsol": 19.2, "RPBE": 13.2}, "r²SCAN_at_the_highest_stress": {"mean_sideways_stress_GPa": 12.3, "shear_stress_on_the_plane_GPa": 0.0, "largest_moment_in_a_PAW_sphere_muB": 2.0}, "r²SCAN_structures": {"most_stretched_bond": {"atoms": "Cu–Cu", "length_A": {"at_0_percent": 2.67, "at_the_highest_stress": 3.3}, "its_nearer_atom_from_a_boundary_A": 0.0}, "roomiest_hole": {"at_0_percent": {"radius_to_the_nearest_nucleus_A": 2.0, "that_atom's_first_distance_from_a_boundary_A": 1}, "at_the_highest_stress": {"radius_to_the_nearest_nucleus_A": 2.3, "that_atom's_first_distance_from_a_boundary_A": 1}, "at_18_percent_not_fully_relaxed": {"radius_to_the_nearest_nucleus_A": 2.7, "that_atom's_first_distance_from_a_boundary_A": 0}}, "largest_sideways_slip_between_neighbours_A": {"at_the_highest_stress": 0.1, "at_18_percent_not_fully_relaxed": 1.5}}}, "result": {"strength_GPa": {"r²SCAN": 18.2, "PBEsol": 19.2, "RPBE": 13.2}, "change_from_the_clean_boundary_percent": {"r²SCAN": -5.0, "PBEsol": -10.0, "RPBE": -10.9}, "agreement": "The methods span 32% of the highest strength. In PBEsol and RPBE it's weaker than the clean boundary. In r²SCAN it's within 10% of the clean boundary, which is too close to tell."}, "structure": {"about": "The bicrystal at its highest stress, relaxed in r²SCAN, in Cartesian Å. Its boundaries began near 0.5 and 0.0 of its height.", "cell": [[3.583, 0.0, 0.0], [-1.791, 4.006, 0.0], [0.0, 0.0, 28.631]], "atoms": ["Cu -0.89 3.93 -0.12", "Cu 0.90 2.34 1.28", "Cu 2.69 0.71 2.17", "Cu -0.90 3.13 3.08", "Cu 0.90 1.55 3.96", "Cu 0.90 3.97 4.90", "Cu -0.90 2.39 5.79", "Cu 0.89 0.81 6.71", "Cu 0.89 3.22 7.61", "Cu 2.68 1.64 8.53", "Cu 0.89 0.05 9.43", "Cu 0.89 2.47 10.36", "Cu 2.68 0.89 11.24", "Cu 0.89 1.68 13.04", "Cu 2.67 0.07 14.20", "Cu 0.89 1.66 15.60", "Cu -0.90 3.29 16.48", "Cu 2.68 0.87 17.39", "Cu 0.89 2.45 18.27", "Cu 0.89 0.03 19.21", "Cu 2.68 1.61 20.10", "Cu 0.89 3.19 21.02", "Cu 0.89 0.78 21.92", "Cu -0.90 2.36 22.85", "Cu 0.89 3.96 23.74", "Cu 0.89 1.53 24.68", "Cu -0.89 3.11 25.56", "Cu 0.90 2.32 27.36", "Co -0.90 3.31 12.18", "Co 2.69 0.69 26.50"]}, "notes_on_the_results": {"doubts": ["In our wider cell the boundary hardly binds this guest, if at all, so it's unlikely to reach this coverage."]}, "run_times": ["r²SCAN stresses of the perfect crystal, for its lattice, in VASP (1 atoms): 138 s on 16 vCPUs (AMD EPYC).", "PBEsol stresses of the perfect crystal, for its lattice, in VASP (1 atoms): 50 s on 16 vCPUs (AMD EPYC).", "RPBE stresses of the perfect crystal, for its lattice, in VASP (1 atoms): 86 s on 16 vCPUs (AMD EPYC).", "r²SCAN relaxation in VASP, 18 runs (30 atoms): 1,199 to 29,558 s each on 32 vCPUs (AMD EPYC, Intel Xeon).", "PBEsol relaxation in VASP, 21 runs (30 atoms): 342 to 10,259 s each on 32 vCPUs (AMD EPYC, Intel Xeon).", "RPBE relaxation in VASP, 18 runs (30 atoms): 472 to 12,502 s each on 32 vCPUs (AMD EPYC, Intel Xeon)."]}